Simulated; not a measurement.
{"formula": "Hf2Rh5Au", "space_group": "Pbam", "property": "plasma frequency and Fermi velocity", "method": {"name": "r²SCAN", "program": "The DFT code and BoltzTraP2 26.3.1", "known_error": "In our tests on 28 metals, its plasma frequencies missed the measured ones by 13% in the median and were mostly too high, most of all in the magnets Fe and FeSn, at 1.7 and 2.6 times the measured."}, "notes": ["BoltzTraP2 interpolated the bands from 2580 irreducible k-points. The sums over the Fermi surface are at 300 K, without spin–orbit coupling. The plasma frequency is Drude's, unscreened. All electrons are taken to have one mean free path λ, which isn't calculated. Correlations that make electrons heavier are left out."], "structure": {"cell": {"a": 5.56, "b": 11.125, "c": 3.982}, "sites": [["Hf", "4g", 0.2315, 0.1304, 0], ["Rh", "2b", 0, 0, 0.5], ["Rh", "4g", 0.2422, 0.3742, 0], ["Rh", "4h", 0.012, 0.7525, 0.5], ["Au", "2d", 0, 0.5, 0.5]], "relaxed_in": "r²SCAN", "starting_structure": "a guess, made by putting other elements into another crystal's structure, and relaxing or resizing it with learned potentials"}, "values": {"plasma_frequency_eV": 4.49, "rms_fermi_velocity_1e5_m_per_s": 4.2, "resistivity_times_mean_free_path_1e-16_ohm_m2": 10.9, "lowest_plasma_frequency_eV": 4.04, "highest_plasma_frequency_eV": 4.81, "resistivity_times_mean_free_path_along_best_axis_1e-16_ohm_m2": 9.38, "resistivity_times_mean_free_path_along_worst_axis_1e-16_ohm_m2": 12.9}, "ground_state": {"method": "r²SCAN", "program": "dft", "energy_above_hull_meV_per_atom": 0, "magnetic_order": "none"}, "notes_on_the_results": {"notes": ["The plasma frequency is 4.81 eV along c, 4.59 along a and 4.04 along b, with a root mean square of 4.49. On their own k-mesh, these sums have 0.67 states per eV and atom at the Fermi level.", "The resistivity times λ is 9.38 × 10⁻¹⁶ Ω m² along c, 11.0 along a and 12.9 along b, with a harmonic mean of 10.9."]}, "run_times": {"this_property": ["r²SCAN single point with band energies, 13 runs (16 atoms, 180 k-points): from 18 s (bands at 64 k-points) to 95 s (bands at 645 k-points) on 16 vCPUs, summing to 12 min.", "BoltzTraP2, band interpolation and Boltzmann transport, 5 runs (16 atoms): from 3 s (10 bands, 64 irreducible k-points) to 37 s (12 bands, 2,580 irreducible k-points) on 4 vCPUs (Intel Xeon), summing to 56 s.", "Together these used 3.3 vCPU-hours."]}}